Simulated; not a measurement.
{"property": "nucleation of a metal on a surface: a small cluster", "metal": "Cu", "atoms": 2, "substrate": "bare C54-TiSi₂(001)", "series": ["Cu clusters on bare C54-TiSi₂(001), by the number of atoms", "Clusters of 2 atoms on bare C54-TiSi₂(001), by the metal", "Clusters of 2 Cu atoms, by the substrate"], "slab": "The slab was cut from the bulk crystal, with 4 atomic layers. The lowest 2 are held at the bulk's places. Its cell has 96 atoms. This four-layer slab takes a slight (2×1) distortion, which is calculated and not a measured one. This clean face is only metastable. ", "method": "Plane-wave PAW DFT, with a dipole correction, a 3×3 k-mesh and 0.15 eV of Gaussian smearing, from which the energies are extrapolated to none. r²SCAN+rVV10 (cutoff 450 eV) chose the structures. RPBE (420 eV) and PBEsol (420 eV) relaxed those again wherever they give a value, with no wider search. All are on r²SCAN+rVV10's lattice. In the DFT code each final energy had a search for lower electronic states with collinear spins, which doesn't try every magnetic order. There is no spin–orbit, zero-point or thermal term, and no vibrations were calculated. The free atom is in each method's lowest state, which needn't be the real atom's.", "search": "The learned potentials PET-MAD-S v1.6.0 and PET-OMat-S v1.0.0 (with D3) and a third one relaxed 486 random, grown and altered starts, some of them as deep as the lone adatom, and any that split or came within 4.3 Å of its periodic image was dropped. r²SCAN+rVV10 at 450 eV on a 2×2 k-mesh shifted off Γ began to relax 16 of their low structures, and went on with 3, of which 2 had the full settings. A potential also chose some of the relaxations' steps, but every structure here ends on DFT's own forces (at most 0.06 eV/Å, or 0.08 in the other relaxed methods). The lone adatom was relaxed from a structure that another search had found.", "definitions": "On the learned potentials most of this metal's clusters break bonds of this surface, so flat and heaped ones aren't compared. The energies are of the lowest structure that was met by relaxing clusters onto the surface, and include any reaction, so the binding against free atoms is only a lower bound. A positive binding is a gain.", "known_errors": "This method missed our own marks against measurements. In r²SCAN+rVV10, dimers' binding on metals had a median error of 47% (0.09 eV; always guessing the measured median gives 34%), too strong in 6 of 14, with the right sign in 10 of 11 changes over 0.1 eV. Lone atoms' binding, nearly all on metals, had a median error of 26% (0.53 eV; always guessing the measured median gives 15%), too strong in 21 of 26, with the right sign in 48 of 62 changes over 0.1 eV. Whether the flat cluster of six is the lower gave the observed wetting in 50 of 59 pairs, and wrongly said 'wets' in 9 and 'does not wet' in 0, while guessing that metals alone are wetted gets 50. No nitride, silica or passivated face was among these. A search of twice the effort from another seed, on 5 random pairs of this sort, ended over 0.1 eV lower for 3 of 10 structures and as much higher for 1 (by at most 0.6 eV, or 4% of that one's binding against free atoms).", "doubts": ["Some of these results are doubtful; see the notes after them."], "energies_eV": {"binding per atom, against lone adatoms": {"r²SCAN+rVV10": -0.26, "RPBE": -0.12, "PBEsol": 0.26}, "energy per atom over the bulk metal": {"r²SCAN+rVV10": -0.67, "RPBE": -0.36, "PBEsol": -0.46}, "binding per atom, against free atoms": {"r²SCAN+rVV10": 4.8, "RPBE": 3.4, "PBEsol": 4.54}}, "agreement_on_the_sign": {"binding per atom, against lone adatoms": "the methods disagree"}, "structures_in_r²SCAN+rVV10": {"surface_cell_ang": [[12.55, 0.0], [-1.76, 12.49]], "lowest": {"shape": "a line", "distances_between_neighbours_ang": [2.49], "each_atom's_nearest_in_the_slab_ang": ["Si 2.25, Si 2.32, Si 2.33, Si 2.37, Ti 2.57", "Si 2.31, Si 2.34, Si 2.36, Si 2.36, Si 2.50, Ti 2.65"], "heights_over_the_clean_slab's_highest_atom_but_H_ang": [-0.39, -0.41], "slab_bonds_parted": {"Si–Si": 5, "Si–Ti": 2}, "largest_move_of_a_slab_atom_but_H_ang": 1.52, "bader_charge_e": -1.23, "atoms'_Hirshfeld_moments_muB": [0.0, 0.0], "moment_of_the_cell_muB": 0.0, "work_function_eV": 4.17, "binding_within_the_cluster_lifted_off_and_frozen_eV": 1.96, "binding_of_that_frozen_cluster_to_the_slab_eV": 7.65, "distance_to_its_periodic_image_ang": 10.2, "atoms_from_its_middle_ang": ["Cu 1.18 0.41 0.01", "Cu -1.18 -0.41 -0.01"], "nearest_slab_atoms_ang": ["Si 2.98 -0.45 1.05", "Si -2.51 0.01 -1.85", "Si -0.50 1.50 1.20", "Si 2.10 1.52 -1.81", "Si -1.70 -2.28 1.29", "Si 0.29 -0.79 -1.83", "Si -3.58 -1.06 0.25", "Ti 1.71 2.89 0.39", "Ti 0.84 -2.12 0.46", "Ti -3.07 1.40 0.36", "Ti -1.57 -2.69 -1.69", "Ti 2.94 -1.15 -1.71", "Ti -0.64 1.95 -1.69", "Si 4.20 1.89 0.37"]}}, "lone_adatom": {"binding_against_the_free_atom_eV": {"r²SCAN+rVV10": 5.06, "RPBE": 3.52, "PBEsol": 4.28}, "in_r²SCAN+rVV10": {"each_atom's_nearest_in_the_slab_ang": ["Si 2.27, Si 2.36, Si 2.41, Si 2.43, Si 2.55, Si 2.58"], "heights_over_the_clean_slab's_highest_atom_but_H_ang": [-0.44], "slab_bonds_parted": {"Si–Si": 7, "Si–Ti": 8, "Ti–Ti": 2}, "largest_move_of_a_slab_atom_but_H_ang": 2.18, "bader_charge_e": -0.48, "atoms'_Hirshfeld_moments_muB": [0.0], "moment_of_the_cell_muB": 0.0, "work_function_eV": 4.28}}, "free_atom's_unpaired_electrons": {"r²SCAN+rVV10": 1.0, "RPBE": 1.0, "PBEsol": 1.0}, "bulk_metal_cohesive_energy_eV": {"r²SCAN+rVV10": 4.14, "RPBE": 3.04, "PBEsol": 4.08}, "clean_slab_in_r²SCAN+rVV10": {"work_function_eV": 3.84}, "notes_on_the_results": {"doubts": ["Under the lone adatom, a slab atom over 4.5 Å away moved by 1.8 Å, so its energy may include a change of the surface itself.", "On the learned potentials, bonds of the slab parted under 72% of the clusters of four that were let down on it. Such structures are many, so a lower one may well have been missed, for the lone adatom too."]}, "run_times": ["relaxations with a learned potential, and not DFT, 3 runs (97 to 98 atoms): 7 to 19 s each on one shared H100.", "search for a cluster's structures on the learned potential PET-MAD-S v1.6.0, 2 runs (97 to 98 atoms): 606 to 968 s each on 8 vCPUs (AMD EPYC).", "search for a cluster's structures on the learned potential PET-OMat-S v1.0.0, 2 runs (97 to 98 atoms): 191 to 409 s each on 8 vCPUs (AMD EPYC).", "r²SCAN+rVV10 points of a first look at a cluster, in the DFT code, 9 runs (97 to 98 atoms): 74 to 185 s each on 8 vCPUs (AMD EPYC, Intel Xeon).", "r²SCAN+rVV10 points of a first look at a cluster (first steps chosen on PET-MAD-S v1.6.0, corrected to them), in the DFT code, 3 runs (97 to 98 atoms): 155 to 269 s each on 8 vCPUs (AMD EPYC, Intel Xeon).", "r²SCAN+rVV10 points of a first look at a cluster (first steps chosen on PET-OMat-S v1.0.0, corrected to them), in the DFT code, 4 runs (97 to 98 atoms): 117 to 209 s each on 8 vCPUs (AMD EPYC, Intel Xeon).", "r²SCAN+rVV10 points that relax a cluster (first steps chosen on PET-MAD-S v1.6.0, corrected to them), in the DFT code, 3 runs (97 to 98 atoms): 153 to 455 s each on 8 vCPUs (AMD EPYC, Intel Xeon).", "r²SCAN+rVV10 points that relax a cluster, with the search for lower states (first steps chosen on PET-MAD-S v1.6.0, corrected to them), in the DFT code, 2 runs (97 to 98 atoms): 541 to 547 s each on 32 vCPUs (Intel Xeon).", "search for a cluster's structures at the lone adatom's depth, on the learned potential PET-MAD-S v1.6.0, 2 runs (98 atoms): 181 to 196 s each on 16 vCPUs (AMD EPYC, Intel Xeon).", "search for a cluster's structures at the lone adatom's depth, on the learned potential PET-OMat-S v1.0.0, 2 runs (98 atoms): 82 to 108 s each on 16 vCPUs (AMD EPYC, Intel Xeon).", "r²SCAN+rVV10 points of a first look at a cluster (first steps chosen on PET-MAD-S v1.6.0, corrected to them), in the DFT code, 4 runs (98 atoms): 18 to 44 s each on one H100.", "r²SCAN+rVV10 points of a first look at a cluster (first steps chosen on PET-OMat-S v1.0.0, corrected to them), in the DFT code, 4 runs (98 atoms): 17 to 27 s each on one H100.", "r²SCAN+rVV10 points that relax a cluster (first steps chosen on PET-OMat-S v1.0.0, corrected to them), in the DFT code (98 atoms): 19 s on one H100.", "r²SCAN+rVV10 points that relax a cluster, with the search for lower states (first steps chosen on PET-MAD-S v1.6.0, corrected to them), in the DFT code (98 atoms): 52 s on one H100.", "RPBE points that relax a cluster, with the search for lower states (first steps chosen on PET-MAD-S v1.6.0, corrected to them), in the DFT code (98 atoms): 50 s on one H100.", "PBEsol points that relax a cluster, with the search for lower states (first steps chosen on PET-MAD-S v1.6.0, corrected to them), in the DFT code (98 atoms): 37 s on one H100.", "r²SCAN+rVV10 single points of a cluster lifted off its slab, with the search for lower states, in the DFT code (2 atoms): 14 s on one H100.", "r²SCAN+rVV10 relaxation of a clean slab (96 atoms): 940 s on 16 vCPUs (AMD EPYC).", "test of whether clusters break a slab's bonds, on the learned potential PET-MAD-S v1.6.0 (100 atoms): 307 s on 4 vCPUs (AMD EPYC).", "test of whether clusters break a slab's bonds, on the learned potential PET-OMat-S v1.0.0 (100 atoms): 141 s on 4 vCPUs (AMD EPYC).", "drawing of a cluster's random starts, 5 runs (97 to 99 atoms): 1 to 2 s each on 4 vCPUs (AMD EPYC).", "r²SCAN+rVV10 points that relax a cluster, with the search for lower states, in the DFT code (97 atoms): 1,489 s on 32 vCPUs (Intel Xeon).", "RPBE relaxation of a clean slab, 2 runs (96 atoms): 62 to 275 s each on 16 vCPUs (AMD EPYC).", "RPBE points that relax a cluster, with the search for lower states (first steps chosen on PET-MAD-S v1.6.0, corrected to them), in the DFT code (97 atoms): 187 s on 32 vCPUs (AMD EPYC).", "PBEsol relaxation of a clean slab, 2 runs (96 atoms): 104 to 673 s each on 16 vCPUs (Intel Xeon).", "PBEsol points that relax a cluster, with the search for lower states (first steps chosen on PET-MAD-S v1.6.0, corrected to them), in the DFT code (97 atoms): 335 s on 32 vCPUs (Intel Xeon).", "r²SCAN+rVV10 points that relax a cluster, with the search for lower states, in the DFT code (97 atoms): 40 s on one H100.", "RPBE points that relax a cluster, with the search for lower states, in the DFT code (97 atoms): 34 s on one H100.", "PBEsol points that relax a cluster, with the search for lower states, in the DFT code (97 atoms): 44 s on one H100.", "r²SCAN+rVV10 single point of a clean slab, with the search for lower states, in the DFT code (96 atoms): 732 s on 16 vCPUs (AMD EPYC).", "r²SCAN+rVV10 states of a free atom in the DFT code (1 atoms): 31 s on 8 vCPUs (AMD EPYC).", "r²SCAN+rVV10 relaxation of a bulk metal in the DFT code (1 atoms): 8 s on 8 vCPUs (AMD EPYC).", "RPBE single point of a clean slab, with the search for lower states, in the DFT code (96 atoms): 512 s on 16 vCPUs (AMD EPYC).", "RPBE states of a free atom in the DFT code (1 atoms): 11 s on 8 vCPUs (AMD EPYC).", "RPBE relaxation of a bulk metal in the DFT code (1 atoms): 6 s on 8 vCPUs (AMD EPYC).", "PBEsol single point of a clean slab, with the search for lower states, in the DFT code (96 atoms): 414 s on 16 vCPUs (Intel Xeon).", "PBEsol states of a free atom in the DFT code (1 atoms): 11 s on 8 vCPUs (AMD EPYC).", "PBEsol relaxation of a bulk metal in the DFT code (1 atoms): 7 s on 8 vCPUs (AMD EPYC)."]}